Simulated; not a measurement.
{"formula": "Sc3Ir4Ga", "space_group": "R-3m", "property": "plasma frequency and Fermi velocity", "method": {"name": "r²SCAN", "program": "The DFT code and BoltzTraP2 26.3.1", "known_error": "In our tests on 28 metals, its plasma frequencies missed the measured ones by 13% in the median and were mostly too high, most of all in the magnets Fe and FeSn, at 1.7 and 2.6 times the measured."}, "notes": ["BoltzTraP2 interpolated the bands from 11473 irreducible k-points. The sums over the Fermi surface are at 300 K, without spin–orbit coupling. The plasma frequency is Drude's, unscreened. All electrons are taken to have one mean free path λ, which isn't calculated. Correlations that make electrons heavier are left out."], "caution": "Some of these results are doubtful; see the notes after them.", "structure": {"cell": {"a": 4.465, "c": 21.935}, "sites": [["Sc", "3a", 0, 0, 0], ["Sc", "6c", 0, 0, 0.2471], ["Ir", "6c", 0, 0, 0.1252], ["Ir", "6c", 0, 0, 0.376], ["Ga", "3b", 0, 0, 0.5]], "relaxed_in": "r²SCAN", "starting_structure": "a guess, made by putting other elements into another crystal's structure, and relaxing or resizing it with learned potentials"}, "values": {"plasma_frequency_eV": 0.58, "rms_fermi_velocity_1e5_m_per_s": 4.45, "resistivity_times_mean_free_path_1e-16_ohm_m2": 721, "lowest_plasma_frequency_eV": 0.55, "highest_plasma_frequency_eV": 0.6, "resistivity_times_mean_free_path_along_best_axis_1e-16_ohm_m2": 690, "resistivity_times_mean_free_path_along_worst_axis_1e-16_ohm_m2": 791}, "ground_state": {"method": "r²SCAN", "program": "dft", "energy_above_hull_meV_per_atom": 15, "magnetic_order": "none"}, "notes_on_the_results": {"notes": ["The plasma frequency is 0.60 eV in the ab plane and 0.55 along c, with a root mean square of 0.58. On their own k-mesh, these sums have 0.010 states per eV and atom at the Fermi level.", "The resistivity times λ is 690 × 10⁻¹⁶ Ω m² in the ab plane and 791 along c, with a harmonic mean of 721.", "In this method it has few carriers, whose number rests on a slight overlap of the bands, so these figures are only rough.", "The remaining notes are on the crystal's structure and ground state.", "The ground state's bands, in r²SCAN, touch or overlap only slightly, and that functional can close a real gap."]}, "run_times": {"this_property": ["r²SCAN single point with band energies, 2 runs (8 atoms, 392 k-points): 16 s (bands at 88 k-points) and 22 s (bands at 169 k-points) on 4 vCPUs (Intel Xeon).", "r²SCAN single point with band energies, 18 runs (8 atoms, 392 k-points): from 12 s (bands at 320 k-points) to 58 s (bands at 1,434 k-points) on 16 vCPUs (Intel Xeon), summing to 7.4 min.", "BoltzTraP2, band interpolation and Boltzmann transport, 4 runs (8 atoms, 5 bands): from 5 s (88 irreducible k-points) to 11 s (1,248 irreducible k-points) on 4 vCPUs (AMD EPYC), summing to 27 s.", "BoltzTraP2, band interpolation and Boltzmann transport, 2 runs (8 atoms, 5 bands): 64 s (3,818 irreducible k-points) and 14 min (11,473 irreducible k-points) on 32 vCPUs (AMD EPYC).", "Together these used 10 vCPU-hours."]}}